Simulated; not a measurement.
{"formula": "Ra(PF6)2", "space_group": "P1", "property": "orbital make-up of the electronic states", "method": {"name": "r²SCAN+rVV10, with Löwdin's projections of the states", "program": "our DFT code", "known_error": "In our tests on 61 crystals, our DFT code and VASP agreed within 0.05 eV on a centre and 1 point on a share nine times in ten, but another choice of orbitals often changes a share by 10 to 60% of itself, and typically moves a centre by 0.1 eV, or by 0.3 for an early metal's d and 0.7 for a metal's p."}, "notes": ["Our DFT code projects the states on free atoms' orbitals, made orthogonal by Löwdin's method, and our own script averages over energy, so counts and shares are approximate.", "A shell's centre is the mean energy of the middle 80% of its filled states, over all its element's atoms, and its marks are the means around their 10% and 90% points. Its count includes its share of the bonds, so a formally empty shell has one too.", "What a shell has below the lowest energy that is counted, as in the 2s bands of N, O and F, is left out, so its count can be short.", "Energies are from the valence-band top, and states are counted down to −12 eV. A shell may have gaps between its marks, so its centre is a mean and needn't be a level. Weight in a distant band can pull a mark far out, and the centre too.", "The shares of the highest filled and the lowest empty state are means over any states that are degenerate with them. Those within 0.3 eV can differ, since a flatter band nearby can outweigh that state.", "The empty d shell of Ra is projected on for the shares, and not for the counts.", "The d shell of Ra is wide enough to take in part of the neighbours' states, so its weight in the filled states can be too high.", "The values leave out spin–orbit coupling.", "The remaining notes are on the crystal's structure and ground state.", "Nearly all the compounds of Ra from which the hull is built are copies of like elements' compounds, so a missing competing phase is likelier than usual.", "The gap of a halide in r²SCAN+rVV10 is typically 25 to 35% too narrow, by our tests."], "caution": "Some of these results are doubtful; see the notes after them.", "values": {"filled_shells": {"P 3p": {"electrons_per_atom": 0.8, "centre_eV": -5.23, "lower_mark_eV": -5.5, "upper_mark_eV": -4.7}, "F 2p": {"electrons_per_atom": 5.6, "centre_eV": -2.2, "lower_mark_eV": -5.6, "upper_mark_eV": -0.2}}, "shares_within_0.3_eV_of_the_valence_band_top_percent": {"F 2p": 99}, "shares_within_0.3_eV_of_the_conduction_band_bottom_percent": {"F 2p": 12, "Ra 6d": 3, "P 3p": 1, "the rest": 84}, "shares_of_the_highest_filled_state_percent": {"F 2p": 100}, "shares_of_the_lowest_empty_state_percent": {"F 2p": 11, "Ra 6d": 1, "the rest": 88}}, "structure": {"cell": {"a": 5.122, "b": 5.277, "c": 9.132, "alpha": 77.72, "beta": 76.1, "gamma": 60.26}, "sites": [["Ra", "1a", 0, 0, 0], ["P", "1a", 0.3569, 0.41, 0.7371], ["P", "1a", 0.3029, 0.2836, 0.2719], ["F", "1a", -0.0185, 0.4681, 0.2056], ["F", "1a", 0.0886, 0.4941, 0.8968], ["F", "1a", 0.1595, 0.7288, 0.6625], ["F", "1a", 0.1773, 0.2747, 0.6881], ["F", "1a", 0.2125, 0.534, 0.3697], ["F", "1a", 0.179, 0.1044, 0.3988], ["F", "1a", 0.4068, 1.0379, 0.1503], ["F", "1a", 0.4418, 0.4625, 0.123], ["F", "1a", 0.5269, 0.5323, 0.8134], ["F", "1a", 0.542, 0.087, 0.8372], ["F", "1a", 0.6165, 0.3194, 0.5986], ["F", "1a", 0.6427, 0.0999, 0.3106]], "relaxed_in": "r²SCAN+rVV10", "starting_structure": "a guess, made by putting other elements into another crystal's structure, with its cell estimated from like compounds, by learned potentials and a fit to DFT's volumes"}, "ground_state": {"method": "r²SCAN+rVV10", "program": "our DFT code", "energy_above_hull_meV_per_atom": 0, "magnetic_order": "none"}, "notes_on_the_results": {"notes": ["The rest of the states lies in shells that aren't named, such as most elements' outer s, or in no orbital, as between the atoms. At the conduction-band bottom it is so large that the named shells are a poor description. Most metals' empty p shells aren't projected on, so their neighbours' counts and shares take in part of that weight."]}, "run_times": {"this_property": ["Our DFT code, r²SCAN+rVV10 single point with density of states, 2 runs (15 atoms, 108 k-points, 1,092-point k-mesh for the density of states): 2.5 to 4.0 min each on 16 vCPUs (Intel Xeon).", "Of these, the runs added for the analysis of the shells (methods run: r²SCAN+rVV10) used 40 vCPU-minutes.", "Of these, the runs added for the analysis of the band edges (methods run: r²SCAN+rVV10) used 65 vCPU-minutes.", "A calculation may also rest on runs that weren't added for it."]}}